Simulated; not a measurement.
{"reaction": "Ti(N(CH3)2)2Cl2 + H → Ti(CH3NCH2)(N(CH3)2)Cl2 + H2", "what": "Abstraction in the gas: H takes H from C.", "about": "One reaction of two uncharged molecules in the gas. The first is a precursor for atomic layer or chemical vapour deposition, a fragment of one or the product of its earlier exchanges, and the other a co-reactant, etchant, by-product or radical that it may meet. Such reactions run where doses overlap, and are only analogues of those on a surface. The reaction was listed by rule, so the same pair may react faster in another way, and its molecules may never have been made. Each is taken as a monomer, though some, such as BH3 and many of Al's, dimerise. Formulas show which atoms are joined, and no multiple bonds.", "method": {"program": "PySCF 2.15.1, in Gaussian basis sets with density fitting. Elements beyond Kr have scalar-relativistic core potentials, and lighter ones no relativity.", "search": "The learned potential OrbMol-v2 searched each molecule's shapes, conformers and spins. It sought the path from random guesses with the bonds half made, and by drawing the free molecules together, and followed each saddle down on both sides. Isomers of one complex are taken to interconvert freely.", "structures": "The lowest few forms of each molecule and the lowest path's saddles were relaxed in ωB97X-D3(BJ), in def2-TZVP with def2-SVP on C and H. So were that path's intermediates, and the reactants' complex and the deepest one where the potential binds them by over 34 kJ/mol, in one whole spin. That functional also gave the harmonic vibrations (by finite differences), the dipoles, the Mayer bond orders and the Hirshfeld charges, whose free atoms are spherical, spin-restricted Hartree–Fock ones.", "energies": "Single points on those structures in def2-TZVPD, with no counterpoise correction. ωB97M-V is the main method, and each molecule has the spin that is lowest in it. Open shells are unrestricted, and so is a singlet saddle, pair's complex or molecule with a partly filled d shell, where ωB97X-D3(BJ) finds that lower. Those states were tested for stability only in that functional, from which the others start. The d⁰ molecules of Cr, Ru and Os were tested too, unless a doubt says otherwise, but are taken as open shells only where all four functionals prefer that by 8 kJ/mol or more, since exact exchange favours it. Other singlet molecules are restricted and untested. r²SCAN has no exact exchange, and usually puts barriers too low. Spin–orbit coupling is left out, but for the levels of free O, OH and halogen atoms, which are from separate first-order PBE0 runs in our DFT code.", "thermal_terms": "Ideal gases at 1 bar, of rigid rotors with unscaled harmonic vibrations, each in one conformer. The entropy of modes under about 100 cm⁻¹ is damped by Grimme's formula. All the methods share these terms.", "rates": "Transition-state theory from the free reactants over each saddle, with Eckart's tunnelling. That is in series with their meeting, as hard spheres 5 Å across, and with the products' parting, by detailed balance with such a meeting (or for a single product, with its falling apart at kT/h). They're forward rates, in the limit of high pressure, with any complex in a steady state. An error of 10 kJ/mol changes one eightfold at 300 °C. The shared entropies' error can be tenfold too, and isn't in the spread."}, "known_errors": ["Against measurements on small molecules, ωB97M-V missed three of our five marks. Its reaction enthalpies are off by 7 kJ/mol on average (8%) in 27 cases with no transition metal, which passed, and by 20 (24%) in 14 with one, which missed. Its 16 rates of abstraction are off threefold on average, which passed. Its 12 other rates are off twentyfold, and their changes between like cases by 106%, which missed. The worst are its only two of transition metals: Ti(NMe2)4 with NH3 is ten million times too slow, for no known reason, and Fe(CO)4 with H2, which changes spin, 20,000 times too fast. Its 20 activation energies are off by 7 kJ/mol (42%), which missed. In that order CCSD(T), which lacks that Ti case, is off by 6%, 16%, elevenfold, eightfold and 21%. Four more cases have no calculated rate. Nearly all the rates are of silanes and germanes, and none is of Mo, W, Ru, Rh or Ir, nor of an exchange between centres, a silylation, an addition to an oxo or a transfer of O.", "In 47 random cases with a rate, most of them small, a separate search from other random starts gave one over ten times higher in 1 (2%), by 300,000 times, and over ten times lower in 2.", "DFT refines only the potential's lowest saddle for a stage, unless that fails. "], "molecules": {"Ti(N(CH3)2)2Cl2": {"spin": "singlet", "reacting_bonds": ["C–H 1.11 Å, order 0.95"], "dipole_D": 4.69, "symmetry_number": 1}, "H": {"spin": "doublet", "dipole_D": 0.0, "symmetry_number": 1}, "Ti(CH3NCH2)(N(CH3)2)Cl2": {"spin": "doublet", "dipole_D": 6.89, "symmetry_number": 1}, "H2": {"spin": "singlet", "reacting_bonds": ["H–H 0.76 Å, order 1.00"], "dipole_D": 0.0, "symmetry_number": 2}}, "reaction_enthalpy_at_298_K_kJ_mol": {"ωB97M-V": -125.1, "PW6B95-D3(BJ)": -114.3, "PBE0-D3(BJ)": -90.9, "r²SCAN-D4": -75.6, "range": "49.5 kJ/mol, 49% of their mean size", "signs": "agree"}, "of_which_zero_point_kJ_mol": -4.8, "reaction_entropy_at_298_K_J_mol_K": 24.8, "ωB97M-V_reaction_free_energy_at_1_bar_kJ_mol": {"100 °C": -134.0, "200 °C": -136.0, "300 °C": -137.9, "400 °C": -139.7}, "paths": [{"whole_spin": "doublet", "tries": 224, "path": "The lowest found. A lower one may exist.", "stages": [{"saddle_between": "the reactants' complex and the products' complex, by descents on the potential, whose saddle is like this one", "imaginary_mode_cm-1": "1398i", "enthalpy_over_the_free_reactants_at_298_K_kJ_mol": {"ωB97M-V": 17.7, "PW6B95-D3(BJ)": 5.8, "PBE0-D3(BJ)": 1.6, "r²SCAN-D4": -16.2, "range": "33.9 kJ/mol, 328% of their mean size", "signs": "differ"}, "of_which_zero_point_kJ_mol": -6.3, "entropy_at_298_K_J_mol_K": -97.2, "parting": ["C–H 1.26 Å, order 0.60"], "forming": ["H–H 1.05 Å, order 0.37"], "charge_on_the_first_reactants_atoms_e": 0.04, "spin_on_them": 0.49, "structure_Å": "Ti 0.00 0.00 0.00; C 2.45 0.45 -1.63; H 2.95 -0.35 -2.21; H 3.23 1.18 -1.32; H 1.74 0.97 -2.29; N 1.77 -0.10 -0.48; C 2.62 -0.79 0.47; H 3.38 -0.11 0.90; H 2.02 -1.20 1.31; H 3.14 -1.64 -0.01; C 0.00 -2.95 -0.50; H -0.64 -3.65 -1.06; H 0.97 -2.79 -0.99; H 0.28 -3.59 0.56; N -0.64 -1.74 -0.16; C -2.02 -1.87 0.28; H -2.45 -0.88 0.53; H -2.09 -2.49 1.19; H -2.65 -2.32 -0.51; Cl -1.11 1.32 -1.41; Cl -0.22 0.62 2.14; H 0.52 -4.07 1.46"}]}], "rates": {"°C": [100, 200, 300, 400], "log10_rate_constant_cm3_per_molecule_and_s": {"ωB97M-V": [-13.5, -13.0, -12.6, -12.3], "PW6B95-D3(BJ)": [-11.9, -11.7, -11.6, -11.4], "PBE0-D3(BJ)": [-11.5, -11.3, -11.2, -11.1], "r²SCAN-D4": [-9.3, -9.6, -9.8, -9.9], "range": [4.2, 3.4, 2.8, 2.4]}, "ωB97M-V_log10_chance_per_collision": [-4.8, -4.4, -4.0, -3.8], "ωB97M-V_limited_at_300_°C_by": "a saddle", "ωB97M-V_tunnelling_factor_at_the_highest_saddle": [3.3, 2.1, 1.6, 1.4]}, "run_times": ["search over shapes, conformers and spins, with the learned potential OrbMol-v2, 3 runs (2 to 21 atoms): 12 to 111 s each on 4 vCPUs (AMD EPYC, Intel Xeon).", "ωB97X-D3(BJ) relaxations and vibrations, and single points in four functionals, in PySCF, 2 runs (20 to 21 atoms): 2,539 to 4,283 s each on 8 vCPUs (AMD EPYC).", "ωB97X-D3(BJ) relaxations and vibrations, and single points in four functionals, in PySCF, 2 runs (1 to 2 atoms): 3 to 8 s each on 4 vCPUs (AMD EPYC).", "search for a reaction's path, with the learned potential OrbMol-v2, 2 runs (22 atoms): 437 to 793 s each on 16 vCPUs (AMD EPYC, Intel Xeon).", "ωB97X-D3(BJ) saddle search and vibrations, and single points in four functionals, in PySCF (22 atoms): 2,424 s on 16 vCPUs (Intel Xeon).", "ωB97X-D3(BJ) relaxation of a complex, its vibrations, and single points in four functionals, in PySCF (22 atoms): 2,077 s on 16 vCPUs (AMD EPYC)."]}